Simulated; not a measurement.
{"formula": "Mn2AuSe4", "space_group": "Fd-3m", "property": "magnetic ground state among collinear orders", "method": {"name": "r²SCAN", "program": "dft", "known_error": "On metals of V to Ni other than oxides and halides in our tests, it told rightly whether a magnet has a net moment or is an antiferromagnet in 82 of 96, made strong magnets' net moments 14% too large on average, and gave moments to 13 of 22 that have no magnetic order. Its competing phases and elements may have used any of our builds. Put on one zero, their energies agreed within 0.13 meV per atom in nine of ten, but about one magnetic run in fifty ended in another state."}, "notes": ["The moments are spins alone, and a site's is that within a sphere whose radius is about 0.4 of its atom's shortest bond.", "The values with spin–orbit coupling rest on a further run, with no atom moved and the spins started along c. All the others leave it out.", "The polarisation is averaged over about 0.1 eV.", "Moments that are too large can reverse the polarisation's sign, as they do in iron.", "In our tests r²SCAN made most magnetic metals' net moments too large, a few by over half. A weak moment can be several times too large, and even a large one may not be real.", "Without a U, r²SCAN can turn an insulating sulfide or selenide with moments into a metal, as r²SCAN did GaV₄S₈ in our tests, though most such metals had no gap in HSE06 either."], "caution": "Some of these results are doubtful; see the notes after them.", "values": {"magnetic_order": "ferromagnetic", "kind_of_order_is_decided_in_this_method": true, "net_moment_μB_per_formula_unit": 7.01, "magnetisation_T": 0.53, "site_moments_μB": {"Au": -0.13, "Mn": 3.78, "Se": -0.16}, "spin_polarisation_at_fermi_level_percent": 93, "with_spin_orbit": {"sizes_of_spin_moments_μB": {"Mn": 3.78, "Se": 0.16}, "net_spin_moment_μB_per_formula_unit": 7.04}, "without_it_on_the_same_k_points": {"sizes_of_spin_moments_μB": {"Mn": 3.78, "Se": 0.16}, "net_spin_moment_μB_per_formula_unit": 7.04}, "list_of_orders": [{"order": "parallel spins", "energy_meV_per_magnetic_atom": 0}, {"order": "spins opposed in 2/3 of the Mn–Mn pairs at 3.79 Å and 2/3 at 6.56 Å", "energy_meV_per_magnetic_atom": 79}, {"order": "spins opposed in 1/4 of the Mn–Mn pairs at 3.79 Å and half at 6.56 Å", "energy_meV_per_magnetic_atom": 86}, {"order": "spins opposed in 1/3 of the Mn–Mn pairs at 3.79 Å and 2/3 at 6.56 Å", "energy_meV_per_magnetic_atom": 97}]}, "structure": {"origin_choice": 2, "cell": {"a": 10.72}, "sites": [["Au", "8a", 0.125, 0.125, 0.125], ["Mn", "16d", 0.5, 0.5, 0.5], ["Se", "32e", 0.2619, 0.2619, 0.2619]], "relaxed_in": "r²SCAN", "starting_structure": "a guess, made by putting other elements into a structure that a learned potential had relaxed, and scaling its cell"}, "ground_state": {"method": "r²SCAN", "program": "dft", "energy_above_hull_meV_per_atom": 42}, "notes_on_the_results": {"notes": ["By their coarse meshes of k-points, the list's energies can be several meV off.", "This is the lowest state found from five collinear starts. The list's distances and energies, per Mn, are from rougher runs with fewer k-points, on the structure relaxed from parallel spins. With the two compared states relaxed and with the full k-points, the best other state lies 70 meV per Mn higher. The list leaves out further states, from +125 up.", "The Mn ions lie on a symmetry axis and, by a rough count from the net moment, may have their d level partly filled, and no run started from a Jahn–Teller distortion that alternates from ion to ion. So r²SCAN could have missed a gap that needs such a distortion, or an order of the orbitals or charges.", "The minority spin has a gap of 0.16 eV, with the Fermi level within 0.05 eV of its lower edge."]}}